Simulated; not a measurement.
{"formula": "Cs2RbIn9", "space_group": "I-4m2", "property": "band gap", "method": {"name": "HSE06, without phonons or spin–orbit coupling, but for the values that name the coupling", "program": "dft", "known_error": "In our tests on 27 semiconductors to which it gave under 1 eV, HSE06 missed the measured gap by 0.2 eV on average."}, "notes": ["HSE06's band edges were sought on its k-mesh, at points where the ground state's bands lie at or near their edges, and where its own levels pointed to a narrower gap. So a place that symmetry doesn't fix is usually taken from those bands, and is only rough.", "The change that spin–orbit coupling makes to the gap is from HSE06 made self-consistent with it.", "Coordinates of k are in the reciprocal axes of the conventional cell."], "structure": {"cell": {"a": 7.134, "c": 16.744}, "sites": [["Cs", "4e", 0, 0, 0.1231], ["Rb", "2c", 0, 0.5, 0.25], ["In", "2d", 0, 0.5, 0.75], ["In", "8i", 0.1958, 0, 0.3581], ["In", "8i", 0.2938, 0, 0.5296]], "relaxed_in": "r²SCAN", "starting_structure": "a guess, made by putting other elements into another crystal's structure, and relaxing or resizing it with learned potentials"}, "values": {"band_gap_eV": 0.26, "gap_type": "indirect", "valence_top_at": "near k = (0.37, 0.38, 0)", "conduction_bottom_at": "near k = (0.37, 0.37, 1)", "least_direct_gap_eV": 0.39, "least_direct_gap_at": "near k = (0.36, 0.36, 1)", "band_gap_with_spin_orbit_eV": 0.24, "valence_top_with_spin_orbit_at": "near k = (0.4, 0.01, 0.99)", "least_direct_gap_with_spin_orbit_eV": 0.37}, "ground_state": {"method": "r²SCAN", "program": "dft", "energy_above_hull_meV_per_atom": 2, "band_gap_eV": 0.17, "magnetic_order": "none"}, "notes_on_the_results": {"notes": ["At their nearest, the two edges' k-points lie 0.22 Å⁻¹ apart."]}, "run_times": {"this_property": ["HSE06 single point with band energies, 7 runs (12 atoms): from 38 s (9 k-points, bands at 11 k-points) to 91 s (32 k-points, bands at 10 k-points) on 16 vCPUs (Intel Xeon), summing to 7.0 min.", "r²SCAN+SOC single point with band energies (12 atoms, 32 k-points, with a search for the band edges over many further k-points): 40 s on 16 vCPUs (Intel Xeon).", "HSE06+SOC single point with band energies, 4 runs (12 atoms, 9 k-points): from 2.3 min (bands at 3 k-points) to 5.5 min (bands at 10 k-points) on 32 vCPUs (Intel Xeon), summing to 17 min.", "Together these used 11 vCPU-hours."]}}